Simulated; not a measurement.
{"property": "migration barrier, by several methods", "host": "GaP", "host_structure": "zinc-blende", "defect": "interstitial Mn", "charge": 0, "unpaired_electrons": 3, "definition": "The highest point of the lowest path that was found on which the guest can travel without end in at least one direction, counted from the defect's lowest form (a form is a relaxed local minimum), at a fixed charge and spin. As for diffusion in equilibrium, the path needn't pass through that form, though a guest that starts there has to get out of it first. The guest may take a host atom's site while that atom stays beside it (within 3.3 Å for the lowest form, unless the path has a lower one, and about 4.7 Å on the way, or 0.3 Å more in the larger cell). It leaves out the energy to form the defect, and any trapping at others. That path is r²SCAN's, for travel in all three dimensions. A rough first look in r²SCAN tried the charges +3, +2, +1 and 0, and set aside +3, for which it had no lowest form that held its carriers. This one was taken as the lowest of the rest over part of the gap. It needn't be the stable one at a given Fermi level.", "in_every_method": "The structures are r²SCAN's, in fixed supercells on the host's r²SCAN lattice, and the other methods' values are at those. A method shares the doubts of those that it builds on. There is no zero-point, thermal or spin–orbit term, and the two functionals have no added dispersion term. The number of unpaired electrons is held.", "check_against_measurements": "The measured barriers were of guests and vacancies, mostly in silicon, all under 2.1 eV, and none of a halogen. RPA+ and CCSD(T) came no nearer than r²SCAN. The search can miss a lower form or path, which no later method would mend, and a measured barrier can include trapping or be along a harder direction.", "methods": [{"method": "r²SCAN", "program": "dft", "how": "Plane-wave PAW DFT, on the host's r²SCAN lattice, with the supercell fixed and all atoms free. Forms were relaxed from many starts and joined by climbing-image elastic bands, in r²SCAN at 420 eV, in 64 sites with 2×2×2 k-points. The search then went on from its low forms and hops in 216 sites with one mean-value k-point. In all it took 128 relaxations and 60 bands in r²SCAN. r²SCAN's barrier is from single points on the deciding structures, at 520 eV with 2×2×2 k-points. Those runs were made earlier, and aren't among the times below.", "known_error": "It missed 20 measured barriers in covalent semiconductors by 0.11 eV on average (at worst 0.75 too low).", "barrier_eV": 0.6}, {"method": "HSE06", "program": "dft", "how": "r²SCAN's value, plus the change from r²SCAN to HSE06 in self-consistent single points, in 64 sites at 520 eV with 2×2×2 k-points.", "known_error": "It missed 20 measured barriers in covalent semiconductors by 0.14 eV on average (at worst 0.76 too low).", "barrier_eV": 0.59}, {"method": "RPA+ on r²SCAN's orbitals", "program": "dft", "how": "r²SCAN's value, plus the change from r²SCAN to exact exchange with random-phase correlation and a local short-range correction, evaluated once on r²SCAN's orbitals. That is for the whole cell of 64 sites at 500 eV, without the cores' correlation, at the one k-point (½, ½, 0).", "known_error": "It missed 19 measured barriers in covalent semiconductors by 0.11 eV on average (at worst 0.78 too low). Another k-point moved its change by up to 0.24 eV in a test with a small gap, and by 0.03 or less in four others.", "barrier_eV": 0.61, "each_run_with_its_scf": ["27.0 minutes on 32 vCPUs, with 24 GiB", "23.8 minutes on 32 vCPUs, with 24 GiB"]}, {"method": "RPA+ on HSE06's orbitals", "program": "dft", "how": "HSE06's value, plus the change from HSE06 to exact exchange with random-phase correlation and a local short-range correction, evaluated once on HSE06's orbitals. That is for the whole cell of 64 sites at 500 eV, without the cores' correlation, at the one k-point (½, ½, 0).", "known_error": "It missed 20 measured barriers in covalent semiconductors by 0.11 eV on average (at worst 0.77 too low). Other k-points moved its change by up to 0.05 eV in five hops in Si and Ge.", "barrier_eV": 0.63, "each_run_with_its_scf": ["33.0 minutes on 32 vCPUs, with 32 GiB", "29.9 minutes on 32 vCPUs, with 32 GiB"]}, {"method": "CCSD(T) embedded in RPA+", "program": "dft", "how": "The value in RPA+ on HSE06's orbitals, plus the change when coupled cluster with singles, doubles and perturbative triples replaces it for a region around the defect, in the same cell and at the same k-point. It keeps about 8 to 11 virtual natural orbitals for each occupied one, with an MP2 correction for more. The rest of the crystal stays in RPA+.", "known_error": "It missed 20 measured barriers in covalent semiconductors by 0.11 eV on average (at worst 0.73 too low). A larger region or more virtual orbitals moved it by up to 0.03 eV in five simple closed-shell hops.", "why_null": "It wasn't run, since a region of whole shells, with all the nearest neighbours of the atoms that change, would have over about 33 occupied orbitals, the limit that was set for these machines' memory.", "barrier_eV": null}], "structures": {"about": "r²SCAN's places in the smaller cell, in Å, of the atoms near the change, at the minimum and then at the saddle, where like atoms are paired by nearness. The saddle needn't lie beside the minimum, so the arrows needn't show a single hop, and an atom's periodic image may be nearer to the guest than the place that is shown.", "unit_cell_ang": [[5.451, 0.0, 0.0], [0.0, 5.451, 0.0], [0.0, 0.0, 5.451]], "supercell_ang": [[0.0, 0.0, 10.902], [10.902, 0.0, 0.0], [0.0, 10.902, 0.0]], "atoms": ["Mn 0.00 0.00 0.00 → -0.78 -0.84 -0.93", "P -1.15 -1.47 1.48 → -1.15 -1.41 1.36", "Ga -2.50 0.00 0.00 → -2.74 0.12 0.01", "P -1.15 1.48 -1.48 → -1.19 1.48 -1.36", "Ga 0.16 0.04 -2.81 → 0.17 0.12 -2.90", "P 1.51 -1.34 -1.33 → 1.53 -1.40 -1.32", "P 1.51 1.34 1.34 → 1.52 1.36 1.35", "Ga 0.17 -2.81 0.04 → 0.27 -2.92 0.10", "Ga 0.16 2.81 -0.04 → 0.18 2.77 0.01", "Ga 0.17 -0.04 2.81 → 0.18 -0.01 2.71", "Ga 2.96 0.00 0.00 → 2.88 -0.01 0.01", "Ga -2.55 -2.72 -2.72 → -2.51 -2.69 -2.68", "P -3.89 -1.35 -1.35 → -3.97 -1.35 -1.37", "P -1.20 -1.36 -4.10 → -1.20 -1.35 -4.14"]}, "run_times": ["r²SCAN single point, in the DFT code, 2 runs (65 atoms): 55 to 81 s each on 16 vCPUs (AMD EPYC).", "HSE06 single point, in the DFT code, 2 runs (65 atoms): 361 to 409 s each on 16 vCPUs (AMD EPYC).", "RPA+ single point on r²SCAN's orbitals, in the DFT code, 2 runs (65 atoms): 1,428 to 1,621 s each on 32 vCPUs (AMD EPYC, Intel Xeon).", "RPA+ single point on HSE06's orbitals, in the DFT code, 2 runs (65 atoms): 1,798 to 1,984 s each on 32 vCPUs (AMD EPYC)."]}